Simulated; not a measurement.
{"material": "P4₂/mnm V₈N(100) on Pnma LaAsTe(001)", "family": "metals on semiconductors and insulators", "design": {"substrate": "LaAsTe", "film": "V8N", "fit": 1}, "method": "One abrupt interface between two stoichiometric slabs in vacuum, at 0 K, with the film strained to the substrate. Indices are on the axes of each space group's standard setting. Each crystal was relaxed beforehand in r²SCAN+rVV10 in VASP. The learned potential PET-MAD ranked its faces and endings, and with D3 chose the arrangement, and but for magnetic metals and some other magnets set the film's thinning and inner displacements and each slab's far face, which DFT holds as they are. r²SCAN+rVV10 in our DFT code (PAW, 480 eV, dipole correction) relaxed up to 6 Å on each side of the interface, and the same atoms of each slab alone, for up to three pairs of endings. The values are those of the pair with the highest work of separation less the cost of its two cuts, which is the potential's less what the bare slabs gain in DFT. That pair's bare film is then compared, by its shape, with a table, made once beforehand, of the substrates that this library's calculations relaxed for the same cut of its face. Here the most like of them lies clearly above the lowest in a cell that tiles this one, of those with no more paired anions. So the film is also started from that lowest slab, strained to fit, and relaxed and run in the same way as the search's. It ends 0.11 J/m² lower, so the work of separation, the film's bare levels and the dipole are that film's. Band edges are those of the unstrained bulk crystals in HSE06, plus any spin–orbit shift, lined up by the atoms' potentials in each slab's middle, and followed to the interface along any field there. The spin–orbit shifts of LaAsTe are HSE06's own, on that build. They're how far the whole zone's edges move, against the mean potential, when the coupling is turned on.", "check_against_measurements": {"summary": "The barriers were compared with published measurements on 249 pairs, whatever face was measured and with a pair's two barriers related by its measured gap, and were 0.45 eV off for electrons and 0.53 for holes (root mean square), with the largest misses on wide gaps. Their differences between two substrates under one metal beat predicting none, though for electrons only narrowly without the gaps of over 5 eV, but those between two metals on one substrate didn't: they were 0.44 eV off against 0.38, though 70% of those measured at 0.2 eV or more had the right sign. The works were compared with those of 62 pairs, mostly from liquid drops on ceramics or glass and then raised by 28% (the median by which the solid metals' calculated surface energies exceed their liquids' measured surface tensions), and were 0.76 J/m² too high on average, most of all on nitrides, SiC and diamond, and their differences were worse than predicting none (1.04 against 0.54 J/m²). The dipole is unchecked. Where two metals' barriers were calculated to differ by 0.65 eV or more, the measured difference was typically a third of that, so a ranking of metals is the calculation's, and may not hold in real contacts. The 25 electron barriers that were calculated at 0.6 eV or less, with 1.5 eV or more for holes, were 0.5 eV too low on average. About a fifth of the library was added after this comparison: most of its magnets, ordered alloys and semimetals, every crystal of over 24 atoms, and those with Pr, Nd or a noble gas. Eleven electron barriers with those metals, seven of them Cr's, were then 0.77 eV off, or 0.43 without Cr on BN, which was 2.2 eV too low. Three more were stopped unfinished.", "properties": {"electron barrier": {"bar": "missed, with an error in a change of substrate of 0.63 eV, against a bar of 0.40 and 1.31 for predicting no change", "least_change_taken_as_resolved": "0.65 eV"}, "hole barrier": {"bar": "missed, with an error in a change of substrate of 0.80 eV, against a bar of 0.40 and 1.71 for predicting no change", "least_change_taken_as_resolved": "0.8 eV"}}, "failed": {"a barrier's change between two metals on one substrate": "an error of 0.44 eV, against a bar of 0.40 and 0.38 for predicting no change", "work of separation": "an error in a change of 1.04 J/m², against a bar of 0.45 and 0.54 for predicting no change"}}, "known_limit": "Against measurements of liquid metals on crystals with a gap, this method's works of separation did worse than predicting no change. They are those of ideal, clean faces, and can be many times the measured ones, above all on diamond, SiC and nitrides.", "warnings": ["Nothing tests how far the two crystals would react in time, or whether this interface could be grown. Other faces, endings or oxygen contents can give very different values."], "caution": "Some of these results are doubtful; see the notes after them.", "substrate": {"formula": "LaAsTe", "space_group": "Pnma", "lattice_lengths_A": [7.898, 4.183, 10.36], "face": "(001)", "cells_in_the_ending": 1, "outer_planes_before_relaxing": "LaTe, As at 1.2 Å, As at 2.0 Å", "on_the_relaxed_bare_face": "each element's outermost atom lies at a depth of 0.0 Å for Te, 0.5 Å for La and 1.1 Å for As", "hse06_gap_eV": 0.4, "r2scan_rvv10_gap_without_spin_orbit_coupling_eV": 0.27, "spin_orbit_coupling_included": true, "bare_ionisation_energy_eV": 4.15, "bare_electron_affinity_eV": 3.74}, "film": {"formula": "V8N", "space_group": "P4_2/mnm", "lattice_lengths_A": [8.673, 8.673, 2.954], "face": "(100)", "cells_in_the_ending": 1, "outer_planes_before_relaxing": "V₂, V₂ at 2.0 Å, V₂ at 2.2 Å (the cut goes through a plane of V₄, and leaves it partly filled, with V₂)", "on_the_relaxed_bare_face": "each element's outermost atom lies at a depth of 0.0 Å for V and 2.9 Å for N", "note": "The lattice lengths are the unstrained crystal's, and the bare levels the strained film's.", "bare_work_function_eV": 3.82}, "fit": "4 cells of V₈N(100) on 3 of LaAsTe(001), with [01-1] along [1-10], in 99.1 Å² and 198 atoms; the film is strained by +1.4% and −4.6% in the plane and +1.9% along its normal", "values": {"electron_barrier_eV": -0.21, "hole_barrier_eV": 0.61, "work_of_separation_J_per_m2": 2.64, "shortest_distance_across_A": 2.33, "interface_dipole_eV": 0.29}, "standard_errors": {"electron_barrier_eV": 0.21, "hole_barrier_eV": 0.21, "interface_dipole_eV": 0.21}, "definitions": {"electron_barrier_eV": "The substrate's conduction edge less the Fermi level.", "hole_barrier_eV": "The Fermi level less the substrate's valence edge.", "work_of_separation_J_per_m2": "The energy to part the interface into two relaxed slabs, with the film still strained.", "shortest_distance_across_A": "The shortest distance between an atom of the substrate and one of the film.", "interface_dipole_eV": "How far joining raises the film's levels against the substrate's, from where a common vacuum level puts them.", "standard_errors": "Rough allowances for tied endings, a field in a slab, charge in r²SCAN's bands or a semimetal's gap on the k-mesh. They aren't statistical, and leave out the method's own error."}, "search": ["the learned potential PET-MAD, with D3's dispersion, relaxed 48 placings of 3 pairs of endings, and has a work of separation of 2.91 J/m² for this one, against its own bare slabs", "LaAsTe ends, before relaxing and in one cell of its face, in LaTe, As at 1.2 Å, As at 2.0 Å", "V₈N ends, before relaxing and in one cell of its face, in V₂, V₂ at 2.0 Å, V₂ at 2.2 Å (the cut goes through a plane of V₄, and leaves it partly filled, with V₂)"], "other_endings": ["with V₈N ending in V₂, V₂ at 0.4 Å, N at 1.4 Å, V₃ at 2.4 Å, the search's own cells rank 0.10 J/m² behind in the same DFT, and that pair was taken no further", "with V₈N ending in V₂, N at 1.0 Å, V₃ at 2.0 Å, V at 2.4 Å (the cut goes through a plane of V₃, and leaves it partly filled, with V₂), the search's own cells rank 0.89 J/m² behind in the same DFT, and that pair was taken no further"], "bonding": "shortest distance across 2.33 Å (V–As, the film's atom first); contacts within 1.17 times their covalent radii and 0.7 Å of both atoms' shortest: V–As 17.2 per nm² at 2.33–2.91 Å, V–Te 12.1 per nm² at 2.61–3.08 Å, V–La 4.0 per nm² at 2.84–3.27 Å", "structure": {"cell_A": [[4.183, 7.898, 0.0], [-8.367, 7.898, 0.0], [0.0, 0.0, 51.2]], "symbols": "La Te As As Te La La Te As As Te La La Te As As Te La La Te As As Te La La Te As As Te La La Te As As Te La La Te As As Te La La Te As As Te La La Te As As Te La La Te As As Te La La Te As As Te La La Te As As Te La La Te As As Te La La Te As As Te La La Te As As Te La V V N V V V V V V V V N V V V V V V V V N V V V V V V V V N V V V V V V V V N V V V V V V V V N V V V V V V V V N V V V V V V V V N V V V V V V V V N V V V V V V V V N V V V V V V V V N V V V V V V V V N V V V V V V", "substrate_atoms": 90, "positions_from_the_learned_potential_A": [[-5.22, 5.45, 7.27], [-3.14, 11.15, 6.69], [-1.05, 8.5, 7.91], [-7.32, 7.23, 8.82], [-1.04, 12.43, 10.22], [-3.14, 10.03, 9.97], [-3.14, 14.03, 12.03], [-1.05, 8.63, 12.09], [-3.14, 11.15, 13.25], [-1.05, 12.55, 14.05], [-7.32, 7.17, 15.21], [-1.05, 9.66, 15.26], [-5.23, 5.71, 17.21], [-3.14, 11.12, 17.27], [-1.05, 8.6, 18.43], [-7.32, 7.2, 19.23], [-1.05, 12.58, 20.39], [-3.14, 10.08, 20.44], [-3.14, 14.03, 22.39], [-1.05, 8.63, 22.45], [-3.14, 11.15, 23.61], [-1.05, 12.55, 24.41], [-7.32, 7.17, 25.57], [-1.05, 9.66, 25.62], [-5.33, 5.73, 27.79], [-3.23, 10.95, 27.71], [1.45, 6.57, 29.9], [-1.49, 12.0, 30.24], [-0.47, 8.73, 29.2], [-1.17, 6.58, 31.35], [-5.22, 13.35, 7.27], [1.05, 3.26, 6.69], [-5.23, 8.5, 7.91], [1.05, 7.23, 8.82], [-5.23, 12.43, 10.22], [1.05, 2.13, 9.97], [1.05, 6.13, 12.03], [-5.23, 8.63, 12.09], [1.05, 3.25, 13.25], [-5.23, 12.55, 14.05], [1.05, 7.17, 15.21], [-5.23, 9.66, 15.26], [-5.23, 13.61, 17.21], [1.05, 3.22, 17.27], [-5.23, 8.6, 18.43], [1.05, 7.2, 19.23], [-5.23, 12.58, 20.39], [1.05, 2.18, 20.44], [1.05, 6.13, 22.39], [-5.23, 8.63, 22.45], [1.05, 3.25, 23.61], [-5.23, 12.55, 24.41], [1.05, 7.17, 25.57], [-5.23, 9.66, 25.62], [-5.19, 13.47, 27.65], [0.99, 3.12, 27.66], [-4.13, 7.03, 30.61], [-5.14, 12.19, 30.79], [-2.91, 9.41, 31.85], [-5.52, 9.54, 29.98], [-1.04, 5.45, 7.27], [-3.14, 3.26, 6.69], [3.14, 8.5, 7.91], [-3.14, 7.23, 8.82], [-1.04, 4.53, 10.22], [1.05, 10.03, 9.97], [-3.14, 6.13, 12.03], [3.14, 8.63, 12.09], [-3.14, 3.25, 13.25], [-1.05, 4.65, 14.05], [-3.14, 7.17, 15.21], [-1.05, 1.76, 15.26], [-1.05, 5.71, 17.21], [-3.14, 3.22, 17.27], [3.14, 8.6, 18.43], [-3.14, 7.2, 19.23], [-1.05, 4.68, 20.39], [1.05, 10.08, 20.44], [-3.14, 6.13, 22.39], [3.14, 8.63, 22.45], [-3.14, 3.25, 23.61], [-1.05, 4.65, 24.41], [-3.14, 7.17, 25.57], [-1.05, 1.76, 25.62], [-0.99, 5.72, 27.56], [-3.15, 3.45, 27.29], [-7.59, 7.38, 29.73], [-2.37, 4.25, 30.02], [0.45, 3.34, 31.38], [-1.48, 1.47, 29.3], [-3.24, 9.35, 44.51], [-5.8, 8.8, 44.48], [-5.63, 6.92, 43.95], [-7.24, 7.33, 42.82], [-3.72, 12.69, 42.82], [-4.24, 10.29, 42.58], [-4.65, 7.88, 42.43], [-4.62, 13.88, 40.81], [-6.31, 6.34, 40.56], [-5.81, 8.73, 40.42], [-3.13, 9.28, 40.39], [-3.48, 10.98, 39.42], [-3.84, 12.67, 38.41], [-7.42, 7.27, 38.41], [-4.84, 7.69, 38.29], [-4.44, 10.04, 38.04], [-2.34, 14.04, 36.33], [-4.84, 13.64, 36.1], [-3.28, 9.24, 36.01], [-5.91, 8.72, 35.98], [-5.52, 7.09, 34.91], [-7.31, 7.38, 33.93], [-3.76, 12.84, 34.08], [-4.31, 10.35, 33.93], [-4.61, 7.77, 33.35], [-4.74, 14.29, 31.63], [-6.24, 6.35, 31.59], [-1.15, 7.38, 44.51], [-3.71, 6.83, 44.48], [-3.54, 4.94, 43.95], [-5.15, 5.36, 42.82], [-1.63, 10.72, 42.82], [-2.14, 8.31, 42.58], [-2.55, 5.91, 42.43], [-2.53, 11.9, 40.81], [-4.22, 4.36, 40.56], [-3.72, 6.76, 40.42], [-1.03, 7.3, 40.39], [-1.38, 9.01, 39.42], [-1.75, 10.69, 38.41], [-5.33, 5.3, 38.41], [-2.74, 5.72, 38.29], [-2.35, 8.07, 38.04], [-0.31, 12.01, 36.44], [-2.79, 11.65, 36.16], [-1.15, 7.23, 36.07], [-3.87, 6.78, 36.02], [-3.52, 5.07, 35.11], [-5.29, 5.3, 34.07], [-1.68, 10.78, 33.99], [-2.12, 8.26, 34.06], [-2.54, 5.81, 33.72], [-2.99, 12.07, 32.08], [-4.03, 4.88, 31.84], [0.94, 5.41, 44.51], [-1.62, 4.85, 44.48], [-1.45, 2.97, 43.95], [-3.06, 3.38, 42.82], [0.46, 8.74, 42.82], [-0.05, 6.34, 42.58], [-0.46, 3.94, 42.43], [-0.43, 9.93, 40.81], [-2.13, 2.39, 40.56], [-1.63, 4.78, 40.42], [1.06, 5.33, 40.39], [0.71, 7.03, 39.42], [0.34, 8.72, 38.41], [-3.24, 3.32, 38.41], [-0.65, 3.74, 38.29], [-0.26, 6.09, 38.04], [1.82, 10.03, 36.45], [-0.69, 9.65, 36.13], [0.98, 5.26, 35.97], [-1.76, 4.77, 36.11], [-1.4, 3.11, 35.11], [-3.21, 3.33, 34.18], [0.44, 8.81, 33.97], [0.04, 6.39, 34.07], [-0.49, 4.03, 33.73], [-0.35, 10.15, 31.74], [-2.22, 2.92, 32.08], [-5.33, 11.33, 44.51], [0.48, 2.88, 44.48], [-7.72, 8.89, 43.95], [-0.97, 1.41, 42.82], [2.55, 6.77, 42.82], [2.04, 4.36, 42.58], [-6.74, 9.86, 42.43], [1.66, 7.95, 40.81], [-0.04, 0.41, 40.56], [0.46, 2.81, 40.42], [-5.22, 11.25, 40.39], [-5.57, 12.96, 39.42], [2.43, 6.75, 38.41], [-1.15, 1.35, 38.41], [-6.93, 9.67, 38.29], [1.83, 4.12, 38.04], [3.96, 8.07, 36.4], [1.45, 7.68, 36.15], [-5.36, 11.23, 35.97], [0.32, 2.77, 36.1], [-7.64, 9.05, 35.02], [-1.1, 1.38, 34.17], [2.58, 6.86, 33.93], [2.18, 4.49, 33.47], [-6.76, 9.94, 33.57], [1.7, 8.05, 31.97], [0.02, 0.73, 31.98]], "relaxed_positions_A": [[-5.22, 5.45, 7.27], [-3.14, 11.15, 6.69], [-1.05, 8.5, 7.91], [-7.32, 7.23, 8.82], [-1.04, 12.43, 10.22], [-3.14, 10.03, 9.97], [-3.14, 14.03, 12.03], [-1.05, 8.63, 12.09], [-3.14, 11.15, 13.25], [-1.05, 12.55, 14.05], [-7.32, 7.17, 15.21], [-1.05, 9.66, 15.26], [-5.23, 5.71, 17.21], [-3.14, 11.12, 17.27], [-1.05, 8.6, 18.43], [-7.32, 7.2, 19.23], [-1.05, 12.58, 20.39], [-3.14, 10.08, 20.44], [-3.14, 14.03, 22.39], [-1.05, 8.63, 22.45], [-3.14, 11.15, 23.61], [-1.05, 12.55, 24.41], [-7.32, 7.17, 25.57], [-1.05, 9.66, 25.62], [-5.34, 5.71, 27.73], [-3.25, 10.97, 27.67], [1.38, 6.55, 29.93], [-1.57, 12.06, 30.24], [-0.62, 8.68, 29.04], [-1.28, 6.57, 31.35], [-5.22, 13.35, 7.27], [1.05, 3.26, 6.69], [-5.23, 8.5, 7.91], [1.05, 7.23, 8.82], [-5.23, 12.43, 10.22], [1.05, 2.13, 9.97], [1.05, 6.13, 12.03], [-5.23, 8.63, 12.09], [1.05, 3.25, 13.25], [-5.23, 12.55, 14.05], [1.05, 7.17, 15.21], [-5.23, 9.66, 15.26], [-5.23, 13.61, 17.21], [1.05, 3.22, 17.27], [-5.23, 8.6, 18.43], [1.05, 7.2, 19.23], [-5.23, 12.58, 20.39], [1.05, 2.18, 20.44], [1.05, 6.13, 22.39], [-5.23, 8.63, 22.45], [1.05, 3.25, 23.61], [-5.23, 12.55, 24.41], [1.05, 7.17, 25.57], [-5.23, 9.66, 25.62], [-5.19, 13.49, 27.65], [0.99, 3.07, 27.69], [-4.22, 6.91, 30.71], [-5.06, 12.27, 30.56], [-2.88, 9.36, 31.92], [-5.47, 9.5, 30.05], [-1.04, 5.45, 7.27], [-3.14, 3.26, 6.69], [3.14, 8.5, 7.91], [-3.14, 7.23, 8.82], [-1.04, 4.53, 10.22], [1.05, 10.03, 9.97], [-3.14, 6.13, 12.03], [3.14, 8.63, 12.09], [-3.14, 3.25, 13.25], [-1.05, 4.65, 14.05], [-3.14, 7.17, 15.21], [-1.05, 1.76, 15.26], [-1.05, 5.71, 17.21], [-3.14, 3.22, 17.27], [3.14, 8.6, 18.43], [-3.14, 7.2, 19.23], [-1.05, 4.68, 20.39], [1.05, 10.08, 20.44], [-3.14, 6.13, 22.39], [3.14, 8.63, 22.45], [-3.14, 3.25, 23.61], [-1.05, 4.65, 24.41], [-3.14, 7.17, 25.57], [-1.05, 1.76, 25.62], [-0.95, 5.7, 27.58], [-3.14, 3.45, 27.27], [-7.61, 7.4, 29.76], [-2.61, 4.09, 30.26], [0.56, 3.34, 31.45], [-1.6, 1.38, 29.32], [-3.2, 9.34, 44.6], [-5.76, 8.79, 44.57], [-5.59, 6.91, 44.04], [-7.2, 7.32, 42.91], [-3.68, 12.68, 42.91], [-4.19, 10.28, 42.67], [-4.6, 7.87, 42.52], [-4.57, 13.87, 40.9], [-6.27, 6.33, 40.65], [-5.77, 8.72, 40.51], [-3.08, 9.27, 40.48], [-3.43, 10.97, 39.51], [-3.8, 12.66, 38.5], [-7.38, 7.26, 38.5], [-4.79, 7.68, 38.38], [-4.4, 10.03, 38.13], [-2.31, 14.01, 36.43], [-4.8, 13.6, 36.2], [-3.22, 9.24, 36.11], [-5.83, 8.74, 36.02], [-5.5, 7.07, 35.0], [-7.29, 7.34, 34.08], [-3.73, 12.79, 34.12], [-4.25, 10.32, 34.02], [-4.61, 7.77, 33.43], [-4.75, 14.28, 31.7], [-6.39, 6.31, 31.74], [-1.11, 7.37, 44.6], [-3.66, 6.82, 44.57], [-3.5, 4.93, 44.04], [-5.11, 5.35, 42.91], [-1.59, 10.71, 42.91], [-2.1, 8.3, 42.67], [-2.51, 5.9, 42.52], [-2.48, 11.89, 40.9], [-4.18, 4.35, 40.65], [-3.68, 6.75, 40.51], [-0.99, 7.29, 40.48], [-1.34, 9.0, 39.51], [-1.71, 10.68, 38.5], [-5.29, 5.29, 38.5], [-2.7, 5.71, 38.38], [-2.31, 8.06, 38.13], [-0.26, 11.99, 36.51], [-2.74, 11.63, 36.23], [-1.11, 7.24, 36.16], [-3.8, 6.76, 36.08], [-3.49, 5.05, 35.18], [-5.28, 5.27, 34.2], [-1.6, 10.75, 34.03], [-2.09, 8.25, 34.15], [-2.48, 5.82, 33.82], [-3.09, 12.01, 32.07], [-4.14, 4.8, 32.04], [0.99, 5.4, 44.6], [-1.57, 4.84, 44.57], [-1.41, 2.96, 44.04], [-3.02, 3.37, 42.91], [0.5, 8.73, 42.91], [-0.01, 6.33, 42.67], [-0.42, 3.93, 42.52], [-0.39, 9.92, 40.9], [-2.08, 2.38, 40.65], [-1.59, 4.77, 40.51], [1.1, 5.32, 40.48], [0.75, 7.02, 39.51], [0.39, 8.71, 38.5], [-3.2, 3.31, 38.5], [-0.61, 3.73, 38.38], [-0.21, 6.08, 38.13], [1.88, 10.02, 36.52], [-0.64, 9.64, 36.21], [1.0, 5.26, 36.07], [-1.72, 4.76, 36.17], [-1.35, 3.1, 35.17], [-3.18, 3.3, 34.26], [0.5, 8.78, 34.05], [0.1, 6.43, 34.14], [-0.44, 4.05, 33.81], [-0.27, 10.23, 31.68], [-2.04, 2.75, 32.19], [-5.29, 11.32, 44.6], [0.52, 2.87, 44.57], [-7.68, 8.88, 44.04], [-0.92, 1.4, 42.91], [2.59, 6.76, 42.91], [2.08, 4.35, 42.67], [-6.69, 9.85, 42.52], [1.7, 7.94, 40.9], [0.01, 0.4, 40.65], [0.5, 2.8, 40.51], [-5.18, 11.24, 40.48], [-5.52, 12.95, 39.51], [2.48, 6.74, 38.5], [-1.1, 1.34, 38.5], [-6.88, 9.66, 38.38], [1.88, 4.11, 38.13], [4.01, 8.06, 36.48], [1.48, 7.66, 36.23], [-5.32, 11.24, 36.05], [0.39, 2.78, 36.15], [-7.59, 9.05, 35.11], [-1.06, 1.36, 34.28], [2.63, 6.85, 34.07], [2.2, 4.49, 33.6], [-6.71, 9.95, 33.66], [1.73, 7.94, 32.09], [0.07, 0.72, 32.06]], "largest_force_eV_per_A": 0.065}, "notes_on_the_results": {"warnings": ["The Fermi level has reached r²SCAN's own conduction band, whose carriers hold it back, so the barriers are less sure. The edges are read just behind the relaxed atoms.", "A negative barrier's size isn't reliable, since the edges were corrected after the charge had settled, and the k-mesh misses the band's extremum. It means that there is little or no barrier, and that the other is about the gap.", "The joined cell has rearranged, moving an atom of Te in LaAsTe by 4.3 Å, and another search could end elsewhere.", "The crystals have begun to react or mix, and the values include that. These atoms have lost at least half of their shortest bonds to their own crystal, and are bonded to the other: 3 As of LaAsTe (from As to V).", "Alone, the slab of V₈N has rearranged, moving an atom of V by 2.5 Å. Its bare levels are that slab's, and the work is measured against it.", "The joined cell is the search's own, and wasn't started again from the lower bare film, so it may not be the lowest. A lower one would have a higher work, and could have another line-up and dipole.", "The comparison with measurements had each search's own bare slabs and joined cell, so it doesn't test a work that is found this way.", "The comparison with measurements had no search of the whole zone, and took every spin–orbit shift from r²SCAN, so it doesn't test how the edges of LaAsTe are found here."]}, "run_times": ["structure search with the learned potential PET-MAD and D3 (198 atoms): 576 s on 16 vCPUs (AMD EPYC).", "r²SCAN+rVV10 potentials and edges of a bulk crystal in our DFT code (12 atoms): 10 s on 16 vCPUs (Intel Xeon).", "HSE06 band edges of a bulk crystal in our DFT code (12 atoms): 24 s on 16 vCPUs (AMD EPYC).", "r²SCAN+rVV10 relaxation of a slab in our DFT code, 7 runs (90 to 198 atoms): 91 to 2,740 s each on 16 vCPUs (AMD EPYC, Intel Xeon).", "r²SCAN+rVV10 single point of a slab in our DFT code, 3 runs (198 atoms): 457 to 799 s each on 60 vCPUs (AMD EPYC, Intel Xeon).", "r²SCAN+rVV10 single point of a slab in our DFT code, 4 runs (90 to 108 atoms): 137 to 323 s each on 16 vCPUs (AMD EPYC, Intel Xeon).", "r²SCAN+rVV10 relaxation of the film that starts from the table's slab in our DFT code (108 atoms): 93 s on 16 vCPUs (Intel Xeon).", "r²SCAN+rVV10 single point of the film that starts from the table's slab in our DFT code (108 atoms): 219 s on 16 vCPUs (Intel Xeon).", "HSE06 band edges of LaAsTe, at listed points and over the zone, in our DFT code (12 atoms): 36 s on 16 vCPUs (AMD EPYC).", "HSE06 band edges of LaAsTe over the zone, without and with spin–orbit coupling, each started from r²SCAN, in our DFT code (12 atoms): 912 s on 16 vCPUs (Intel Xeon)."]}